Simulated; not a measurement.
{"formula": "Hf5AuSb3", "space_group": "P6_3/mcm", "property": "plasma frequency and Fermi velocity", "method": {"name": "r²SCAN", "program": "The DFT code and BoltzTraP2 26.3.1", "known_error": "In our tests on 28 metals, its plasma frequencies missed the measured ones by 13% in the median and were mostly too high, most of all in the magnets Fe and FeSn, at 1.7 and 2.6 times the measured."}, "notes": ["BoltzTraP2 interpolated the bands from 2093 irreducible k-points. The sums over the Fermi surface are at 300 K, without spin–orbit coupling. The plasma frequency is Drude's, unscreened. All electrons are taken to have one mean free path λ, which isn't calculated. Correlations that make electrons heavier are left out."], "structure": {"cell": {"a": 8.646, "c": 5.798}, "sites": [["Hf", "4d", "1/3", "2/3", 0], ["Hf", "6g", 0.277, 0, 0.25], ["Au", "2b", 0, 0, 0], ["Sb", "6g", 0.6167, 0, 0.25]], "relaxed_in": "r²SCAN", "starting_structure": "a guess, made by putting other elements into another crystal's structure, and relaxing or resizing it with learned potentials"}, "values": {"plasma_frequency_eV": 2.96, "rms_fermi_velocity_1e5_m_per_s": 4.37, "resistivity_times_mean_free_path_1e-16_ohm_m2": 26.2, "lowest_plasma_frequency_eV": 2.42, "highest_plasma_frequency_eV": 3.82, "resistivity_times_mean_free_path_along_best_axis_1e-16_ohm_m2": 17.4, "resistivity_times_mean_free_path_along_worst_axis_1e-16_ohm_m2": 35.1}, "ground_state": {"method": "r²SCAN", "program": "dft", "energy_above_hull_meV_per_atom": 0, "magnetic_order": "none"}, "notes_on_the_results": {"notes": ["The plasma frequency is 2.42 eV in the ab plane and 3.82 along c, with a root mean square of 2.96. On their own k-mesh, these sums have 0.37 states per eV and atom at the Fermi level.", "The resistivity times λ is 35.1 × 10⁻¹⁶ Ω m² in the ab plane and 17.4 along c, with a harmonic mean of 26.2."]}, "run_times": {"this_property": ["r²SCAN single point with band energies, 12 runs (18 atoms, 175 k-points): from 13 s (bands at 35 k-points) to 3.7 min (bands at 1,047 k-points) on 16 vCPUs, summing to 23 min.", "BoltzTraP2, band interpolation and Boltzmann transport, 6 runs (18 atoms, 10 bands): from 3 s (35 irreducible k-points) to 47 s (2,093 irreducible k-points) on 4 vCPUs (AMD EPYC), summing to 69 s.", "Together these used 6.1 vCPU-hours."]}}